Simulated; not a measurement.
{"capacitor": "A film of monoclinic (P2₁/c) Hf₀.₅Zr₀.₅O₂ (001), 8 cation planes thick, at the polar bulk's lattice, between Ir(110) electrodes", "model": "It's a periodic stack at 0 K, which starts as one domain with abrupt, coherent interfaces, though the search may move their outermost anions. One slab of the electrode joins the film's top to the next image's bottom, which shorts the capacitor. The cell's area is 79.2 Å², each plane has 6 of the film's cations, and the electrodes are strained onto it. The alloy is one ordered arrangement, with the same composition in every layer, so its gap can differ from a random alloy's. Below, the bulk is a crystal that is held at the film's lattice in the plane, and relaxed across it. Unless a change is named, the film starts stoichiometric, with each face ending in half of a plane of O, one for each outermost cation. Its twofold axis lies in the plane, along the polar bulk's long axis, and is listed first. Polarisation is counted from the cubic fluorite's, with every O kept between its two planes of cations.", "method": "Plane-wave PAW DFT in VASP 6.6.1 at 520 eV, with 2 irreducible k-points, Gaussian smearing of 0.15 eV and no spin. For each face the learned potential PET-MAD proposed structures, from a basin-hopping search of the registry and the outermost atoms' places, at one orientation of the electrode. Where it found several low ones, they were ranked by three DFT steps each, in a film of 6 cation planes whose middle was held as in the bulk. The whole stack's atoms and its third cell vector were then relaxed in r²SCAN+rVV10, with PET-MAD proposing the steps. Every other method is a single point on that structure. A barrier is the distance from the Fermi level to the film's band edge, extrapolated to its outermost cations along the straight line of the electrostatic potential at its middle's atoms, whose slope is the field. In a polar (001) fluorite that line is fitted with a tail from each face, which falls to 31% a plane, so its field is the one that the middle would have without the faces' distortions. r²SCAN+rVV10's edges are those of a crystal that repeats the film's middle, on a Γ-centred mesh and without spin–orbit coupling. Each other method's edges are those, moved by its difference from r²SCAN+rVV10 in the bulk. r²SCAN+rVV10, PBEsol, LDA and RPBE, whose gaps are too small, are each self-consistent in the whole stack, as is TASK, whose gap is wider. The values with HSE06's edges keep r²SCAN+rVV10's potential and Fermi level in the stack. The polarisation is the Berry phase of the crystal that repeats the middle, and the displacement field adds the electrons' response to the film's field, by PBEsol's optical permittivity. A layer's offset is null where it lacks a fifth or more of the bulk's anions. A contact is a pair within 1.2 times the sum of its covalent radii, and isn't a bond where anions lie between two metals.", "known_errors": "These ideal interfaces miss our marks against measured ones, which are rough, oxidised and full of defects. Our 52 barriers with HSE06's edges are a mean of 0.6 eV (28%) off, counting three that we couldn't calculate as wholly wrong, and their changes between electrodes 0.47 eV (94%), with 71% of signs right. In GaN the Fermi level always came out too near the valence band, by up to 1.2 eV. In our own tests, HSE06 in the whole stack differed from its edges alone by a mean of 0.15 eV, and by up to 0.7 (25%). An electrode twice as thick moved two stacks' barriers by up to 0.07 eV (3%), and Quantum ESPRESSO matched VASP's PBEsol barriers to a mean of 0.01 eV (under 1%). These energies have no measured values to be checked against. Faces of nearly the same energy can have very different barriers, and the search can miss a lower one. Between HfO₂, Hf₀.₅Zr₀.₅O₂ and ZrO₂ on one electrode, beyond the usual shift between those films, 30% of the barriers differed by over 0.25 eV (14% of their mean), and the worst by 2.5 eV, which can reverse the change on switching. So such a difference may come from the face that was found, and not from the film or electrode.", "numerical_checks": "The relaxation took 6 DFT points, and left a largest force of 0.026 eV/Å. A single point with spin ended with no moment over 0.05 µB. A finer k-mesh moves PBEsol's barriers by up to 0.010 eV (0.3% of its gap), and the voltage across the film from 0.002 to 0.002 V.", "the_film's_bulk": {"lattice": "held at the film's in the plane", "atoms_in_its_cell": 12, "that_cell's_r²SCAN+rVV10_edges_A": [5.245, 5.035, 5.249], "angles_deg": [98.6, 90.1, 90.0], "gaps_eV": {"r²SCAN+rVV10": 4.38, "PBEsol": 3.82, "LDA": 3.76, "RPBE": 3.95, "TASK": 5.17, "HSE06": 5.48}, "the_polar_phase's_r²SCAN+rVV10_polarisation_across_the_film_uC_per_cm2": 54.7, "its_PBEsol_optical_permittivity": 5.22}, "the_electrodes": {"crystal": "fcc Ir", "face": "Ir(110)", "r²SCAN+rVV10_bulk_a_b_c_A": [3.847, 3.847, 3.847], "principal_strains_to_fit_the_film_percent": [-1.8, -3.6], "atomic_planes": 7, "atoms_in_its_first_plane": {"Ir": 8}}, "against_the_polar_film": {"about": "Both capacitors have the same atoms and the polar bulk's lattice in the plane, and each has its own lowest interfaces.", "this_film": "It stays monoclinic.", "the_polar_film": "It stays polar, with 106% of the bulk's polarisation across its middle.", "energy_over_the_polar_capacitor_meV_per_formula_unit": {"r²SCAN+rVV10": -18.0, "PBEsol": -33.0, "LDA": -21.0, "RPBE": -71.0, "the_methods_agree_in_sign": "yes", "PBEsol_on_a_finer_k-mesh": -32.0}, "the_same_for_the_bulk_crystals_in_that_plane_meV_per_formula_unit": {"r²SCAN+rVV10": -34.0, "PBEsol": -49.0, "LDA": -41.0, "RPBE": -74.0}, "what_the_two_interfaces_and_the_field_add_to_that_difference_J_per_m2": {"r²SCAN+rVV10": 0.15, "PBEsol": 0.16, "LDA": 0.19, "RPBE": 0.03}}, "the_film": {"outcome": "It stays monoclinic.", "between_the_outermost_cation_planes_A": 18.11, "barriers_at_the_bottom_and_top_eV": {"HSE06's edges on r²SCAN+rVV10's line-up": {"for_electrons": [2.47, 2.47], "for_holes": [3.01, 3.01]}, "r²SCAN+rVV10": {"for_electrons": [2.08, 2.08], "for_holes": [2.3, 2.29]}, "PBEsol": {"for_electrons": [1.77, 1.77], "for_holes": [2.05, 2.05]}, "LDA": {"for_electrons": [1.71, 1.71], "for_holes": [2.06, 2.06]}, "RPBE": {"for_electrons": [1.86, 1.87], "for_holes": [2.09, 2.09]}, "TASK": {"for_electrons": [2.54, 2.55], "for_holes": [2.63, 2.62]}, "PBEsol_on_a_finer_k-mesh": {"for_electrons": [1.78, 1.78], "for_holes": [2.04, 2.04]}}, "upward_field_in_the_film_MV_per_cm": {"r²SCAN+rVV10": 0.0, "PBEsol": 0.0, "LDA": 0.0, "RPBE": 0.0, "TASK": 0.0}, "r²SCAN+rVV10_in_the_middle": {"upward_polarisation_of_its_structure_at_no_field_uC_per_cm2": 0.0, "upward_displacement_field_uC_per_cm2": 0.0, "strain_across_the_film_percent": 0.2}, "r²SCAN+rVV10_cation_planes_from_the_bottom": {"height_A": [0.0, 2.57, 5.15, 7.76, 10.35, 12.96, 15.54, 18.11], "cations'_offset_above_their_layer's_anions_A": [null, 0.0, 0.0, 0.0, 0.0, 0.0, 0.0, null], "that_offset_in_the_bulk_A": [0.0, 0.0, 0.0, 0.0, 0.0, 0.0, 0.0, 0.0], "states_at_the_Fermi_level_per_eV_and_cation": [0.073, 0.004, 0.00029, 1.7e-05, 1.7e-05, 0.00029, 0.004, 0.073], "cations'_mean_Bader_charge_e": [2.53, 2.66, 2.66, 2.66, 2.66, 2.66, 2.66, 2.53]}, "r²SCAN+rVV10_interfaces": {"bottom": {"outermost_cations_to_the_electrode's_first_plane_A": 2.65, "that_plane's_buckling_A": 0.27, "outermost_non-metals'_heights_beyond_those_cations_A": {"O": [-0.24, 0.65, 0.7, 0.99, 1.04, 1.08]}, "contacts_from_the_film_to_the_electrode": [{"pair": "O–Ir", "per_nm2": 6.3, "shortest_and_mean_A": [1.93, 2.02]}, {"pair": "Hf–Ir", "per_nm2": 11.4, "shortest_and_mean_A": [2.82, 3.23]}, {"pair": "Zr–Ir", "per_nm2": 7.6, "shortest_and_mean_A": [3.04, 3.25]}], "Bader_charge_of_the_electrode's_nearer_half_e_per_nm2": -0.32, "outermost_non-metals'_mean_Bader_charges_e": {"O": -1.17}, "search": "PET-MAD relaxed 192 structures, and DFT tried 4. In J/m² over the chosen one they had 0.00, 0.02, 0.00, 0.11 in r²SCAN+rVV10, roughly, and 0.00, 0.01, 0.02, 0.11 on PET-MAD."}, "top": {"outermost_cations_to_the_electrode's_first_plane_A": 2.65, "that_plane's_buckling_A": 0.27, "outermost_non-metals'_heights_beyond_those_cations_A": {"O": [-0.24, 0.65, 0.69, 0.99, 1.04, 1.08]}, "contacts_from_the_film_to_the_electrode": [{"pair": "O–Ir", "per_nm2": 6.3, "shortest_and_mean_A": [1.93, 2.02]}, {"pair": "Hf–Ir", "per_nm2": 11.4, "shortest_and_mean_A": [2.82, 3.23]}, {"pair": "Zr–Ir", "per_nm2": 7.6, "shortest_and_mean_A": [3.04, 3.25]}], "Bader_charge_of_the_electrode's_nearer_half_e_per_nm2": -0.32, "outermost_non-metals'_mean_Bader_charges_e": {"O": -1.17}, "search": "PET-MAD relaxed 192 structures, and DFT tried 4. In J/m² over the chosen one they had 0.00, 0.01, 0.00, 0.11 in r²SCAN+rVV10, roughly, and 0.00, 0.02, 0.02, 0.11 on PET-MAD."}}, "r²SCAN+rVV10_structure": {"formula": "O96Hf24Zr24Ir56", "cell_A": [[5.245, 0.0, 0.0], [0.005, 15.105, 0.0], [2.273, -4.279, 31.619]], "only_these_atoms_are_printed": "those from 0.7 Å inside the outermost cations' planes to 3.7 Å outside", "atoms_x_y_z_A": "Ir 4.11 0.14 -2.75; Ir 1.50 3.93 -2.73; Ir 1.51 7.69 -2.71; Ir 1.49 0.14 -2.69; Ir 4.11 3.96 -2.65; Ir 4.15 7.69 -2.61; Ir 4.11 11.52 -2.57; Ir 1.52 11.52 -2.48; O 1.39 6.52 -1.08; O 1.45 1.28 -1.04; O 4.04 0.93 -0.99; O 4.38 8.49 -0.70; O 4.18 3.61 -0.65; Hf 0.20 10.23 -0.35; Hf 0.28 5.08 -0.18; Zr 2.90 12.45 0.09; Zr 2.82 7.43 0.11; Hf 0.24 0.02 0.14; Zr 2.88 2.19 0.19; O 4.72 13.26 0.24; O 1.69 9.07 0.35; O 1.66 3.88 0.48; O 2.06 14.18 0.48; O 3.22 0.75 17.63; O 3.62 11.04 17.63; O 3.59 5.86 17.75; O 0.57 1.67 17.87; Zr 2.40 12.74 17.92; Hf 5.04 14.91 17.97; Zr 2.46 7.50 18.00; Zr 2.38 2.48 18.02; Hf 5.00 9.84 18.29; Hf 5.08 4.70 18.46; O 1.10 11.31 18.75; O 0.90 6.44 18.80; O 1.24 14.00 19.10; O 3.83 13.65 19.15; O 3.89 8.41 19.18; Ir 3.76 3.41 20.59; Ir 1.17 3.41 20.67; Ir 1.13 7.24 20.72; Ir 1.16 10.97 20.75; Ir 3.78 14.79 20.80; Ir 3.77 7.24 20.82; Ir 3.78 11.00 20.84; Ir 1.17 14.79 20.86"}}, "run_times": ["r²SCAN+rVV10 relaxation of the film's bulk crystal in VASP, 2 runs (12 atoms): 974 to 2,274 s each on 32 vCPUs (AMD EPYC).", "r²SCAN+rVV10, PBEsol, LDA, RPBE, TASK band edges of the film's bulk crystal in VASP, 2 runs (12 atoms): 110 to 133 s each on 32 vCPUs (AMD EPYC).", "HSE06 band edges of the film's bulk crystal in VASP, 2 runs (12 atoms): 2,856 to 3,068 s each on 32 vCPUs (AMD EPYC).", "r²SCAN+rVV10 Berry phases and PBEsol optical permittivity of the film's bulk crystal in VASP (12 atoms): 1,084 s on 32 vCPUs (AMD EPYC).", "r²SCAN+rVV10 relaxation of an electrode's bulk crystal in VASP (4 atoms): 359 s on 16 vCPUs (AMD EPYC).", "search for an interface's structure with the learned potential PET-MAD, 4 runs (128 atoms): 708 to 1,161 s each on 32 vCPUs (AMD EPYC, Intel Xeon).", "first relaxation of a capacitor with the learned potential PET-MAD, 16 runs (164 to 200 atoms): 18 to 28 s each on 8 vCPUs (AMD EPYC, Intel Xeon).", "r²SCAN+rVV10 relaxation of a capacitor in VASP, with steps from PET-MAD, 16 runs (164 to 200 atoms): 1,592 to 7,303 s each on 32 vCPUs (AMD EPYC, Intel Xeon).", "r²SCAN+rVV10 single point of a capacitor in VASP, with Bader charges by critic2, 2 runs (200 atoms): 1,650 to 2,499 s each on 32 vCPUs (AMD EPYC, Intel Xeon).", "PBEsol, LDA, RPBE single points of a capacitor in VASP, 2 runs (200 atoms): 1,472 to 1,904 s each on 32 vCPUs (AMD EPYC).", "PBEsol single point of a capacitor in VASP, 2 runs (200 atoms): 1,744 to 2,077 s each on 32 vCPUs (AMD EPYC, Intel Xeon).", "r²SCAN+rVV10 single point of a capacitor with spin in VASP, 2 runs (200 atoms): 3,495 to 4,488 s each on 32 vCPUs (AMD EPYC).", "TASK single point of a capacitor in VASP, 2 runs (200 atoms): 2,081 to 2,115 s each on 32 vCPUs (AMD EPYC).", "r²SCAN+rVV10 band edges and Berry phase of a crystal that repeats the film's middle in VASP, 2 runs (12 atoms): 72 to 93 s each on 32 vCPUs (AMD EPYC, Intel Xeon)."]}